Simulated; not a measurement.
{"formula": "CaLaIr2Ga", "space_group": "Imm2", "property": "Bader charges", "method": {"name": "r²SCAN, with Bader's analysis of the density", "program": "our DFT code", "known_error": "In our tests on over 100 crystals, our DFT code's and VASP's mean charges of an element differed by 0.01 e in the median, and by about 0.3 e at most, in perchlorates, where our DFT code's match a calculation with all the electrons."}, "notes": ["A Bader charge is not an oxidation state: in a salt it's usually smaller, and in an alloy it also counts how the atoms share the space.", "Our own script averages the atoms' charges, and gives any maximum of the density on a bond between two like atoms of a non-metal or metalloid to those atoms.", "Electrons between the atoms, as in an electride, count as an atom's unless the density has a maximum there.", "The values leave out spin–orbit coupling."], "structure": {"cell": {"a": 4.092, "b": 5.834, "c": 8.916}, "sites": [["Ca", "2a", 0, 0, 0], ["La", "2a", 0, 0, 0.3966], ["Ir", "4d", 0, 0.2611, 0.7023], ["Ga", "2b", 0, 0.5, 0.2025]], "relaxed_in": "r²SCAN", "starting_structure": "a guess, made by putting other elements into another crystal's structure, and relaxing or resizing it with learned potentials"}, "values": {"mean_charges_e": {"Ca": 1.36, "La": 1.41, "Ir": -1.46, "Ga": 0.16}, "mean_basin_volumes_Å3": {"Ca": 13.4, "La": 21.8, "Ir": 26.8, "Ga": 17.6}}, "ground_state": {"method": "r²SCAN", "program": "our DFT code", "energy_above_hull_meV_per_atom": 0, "magnetic_order": "none"}, "run_times": {"this_property": ["Our DFT code, r²SCAN single point with Bader charges (5 atoms, 864 k-points): 33 s on 4 vCPUs (AMD EPYC)."]}}